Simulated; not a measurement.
{"material": "I4₁/amd TbAsO₄(100) on Cmcm CaPtO₃(010)", "family": "junctions of semiconductors and insulators", "design": {"substrate": "CaPtO3", "film": "TbAsO4", "fit": 1}, "method": "One abrupt interface between two stoichiometric slabs in vacuum, at 0 K, with the film strained to the substrate. Indices are on the axes of each space group's standard setting. Each crystal was relaxed beforehand in r²SCAN+rVV10 in VASP. The learned potential PET-MAD ranked its faces and endings, and with D3 chose the arrangement, and but for magnetic metals and some other magnets set the film's thinning and inner displacements and each slab's far face, which DFT holds as they are. r²SCAN+rVV10 in our DFT code (PAW, 480 eV, dipole correction) relaxed up to 6 Å on each side of the interface, and the same atoms of each slab alone, for up to three pairs of endings. The values are those of the pair with the highest work of separation less the cost of its two cuts, which is the potential's less what the bare slabs gain in DFT. Band edges are those of the unstrained bulk crystals in HSE06, plus any spin–orbit shift from r²SCAN in VASP, lined up by the atoms' potentials in each slab's middle, and followed to the interface along any field there.", "check_against_measurements": {"summary": "The valence offsets were compared with published measurements on 103 pairs, whatever face was measured, and the conduction offsets on 40, many of them derived from measured gaps. They were 0.91 and 0.93 eV off (root mean square). Half of the valence offsets were within 0.38 eV, but 19 missed by over 1 eV, and the worst by 3.9 eV. Sorted afterwards, those with a face that is said to be made neutral by a partly filled plane, or with a warning of a field, did no better than predicting no change, and those with a gap of over 6 eV were about 1.2 eV off. The work and the dipole are unchecked. About a fifth of the library was added after this comparison: most of its magnets, ordered alloys and semimetals, every crystal of over 24 atoms, and those with Pr, Nd or a noble gas.", "properties": {"valence offset": {"bar": "missed, with a mean error in a change of 0.92 eV, against a bar of 0.35 and 1.76 for predicting no change", "least_change_taken_as_resolved": "0.95 eV"}, "conduction offset": {"bar": "missed, with a mean error in a change of 0.70 eV, against a bar of 0.35 and 1.42 for predicting no change", "least_change_taken_as_resolved": "0.95 eV"}}}, "known_limit": "Where our DFT code holds a lanthanide's 4f shell in the core, it uses pslibrary's PAW files with an added f projector. That projector was set by agreement with VASP, so a repeat in VASP isn't wholly independent. Our DFT code often warns that a k-mesh, which is shifted off Γ, lacks the crystal's symmetry. For 107 bulk crystals with that warning, the HSE06 gaps were within 0.1 eV of VASP's. Its effect on the slabs is untested.", "warnings": ["The 4f electrons of Tb are held in the core, as for a trivalent atom, by pslibrary's PAW files with an added f projector that was set by agreement with VASP.", "Nothing tests how far the two crystals would react in time, or whether this interface could be grown. Other faces, endings or oxygen contents can give very different values."], "caution": "Some of these results are doubtful; see the notes after them.", "substrate": {"formula": "CaPtO3", "space_group": "Cmcm", "lattice_lengths_A": [3.142, 9.849, 7.357], "face": "(010)", "cells_in_the_ending": 1, "outer_planes_before_relaxing": "Ca, O₂ at 1.2 Å, O at 1.7 Å, Pt₂ at 2.5 Å (the cut goes through a plane of Ca₂, and leaves it partly filled, with Ca)", "on_the_relaxed_bare_face": "each element's outermost atom lies at a depth of 0.0 Å for Ca, 0.8 Å for O and 2.1 Å for Pt", "hse06_gap_eV": 3.11, "r2scan_rvv10_gap_without_spin_orbit_coupling_eV": 1.64, "spin_orbit_coupling_included": true, "bare_ionisation_energy_eV": 2.81, "bare_electron_affinity_eV": -0.3}, "film": {"formula": "TbAsO4", "space_group": "I4_1/amd", "lattice_lengths_A": [7.066, 7.066, 6.319], "face": "(100)", "cells_in_the_ending": 1, "outer_planes_before_relaxing": "O₂, Tb₂As₂O₄ at 1.3 Å, O₂ at 2.6 Å", "on_the_relaxed_bare_face": "each element's outermost atom lies at a depth of 0.0 Å for O, 1.2 Å for As and 1.3 Å for Tb", "note": "The lattice lengths are the unstrained crystal's, and the bare levels the strained film's.", "hse06_gap_eV": 6.0, "r2scan_rvv10_gap_without_spin_orbit_coupling_eV": 4.71, "spin_orbit_coupling_included": true, "bare_ionisation_energy_eV": 9.01, "bare_electron_affinity_eV": 3.01}, "fit": "1 cell of TbAsO₄(100) on 2 of CaPtO₃(010), with [001] along [100], in 46.2 Å² and 172 atoms; the film is strained by +4.1% and −0.5% in the plane and −0.1% along its normal", "values": {"valence_offset_eV": -4.53, "conduction_offset_eV": -1.64, "work_of_separation_J_per_m2": 0.73, "shortest_distance_across_A": 2.54, "interface_dipole_eV": 1.67, "alignment": "staggered (type II), with the lower conduction edge in TbAsO₄ and the higher valence edge in CaPtO₃"}, "standard_errors": {}, "definitions": {"valence_offset_eV": "The film's valence edge less the substrate's.", "conduction_offset_eV": "The film's conduction edge less the substrate's.", "work_of_separation_J_per_m2": "The energy to part the interface into two relaxed slabs, with the film still strained.", "shortest_distance_across_A": "The shortest distance between an atom of the substrate and one of the film.", "interface_dipole_eV": "How far joining raises the film's levels against the substrate's, from where a common vacuum level puts them."}, "search": ["the learned potential PET-MAD, with D3's dispersion, relaxed 30 placings of 3 pairs of endings, and has a work of separation of 1.07 J/m² for this one", "CaPtO₃ ends, before relaxing and in one cell of its face, in Ca, O₂ at 1.2 Å, O at 1.7 Å, Pt₂ at 2.5 Å (the cut goes through a plane of Ca₂, and leaves it partly filled, with Ca)", "TbAsO₄ ends, before relaxing and in one cell of its face, in O₂, Tb₂As₂O₄ at 1.3 Å, O₂ at 2.6 Å", "the potential has no spin, and was given Y in place of Tb"], "other_endings": ["in the same DFT with CaPtO₃ ending in O, Pt at 1.3 Å, O at 2.1 Å, O at 2.5 Å (the cut goes through a plane of O₂, and leaves it partly filled, with O), which ranks 0.11 J/m² behind: valence offset −0.50 eV, conduction offset +2.39 eV, dipole −0.50 eV and work of separation 0.66 J/m², with a bare ionisation energy of 9.01 eV for CaPtO₃ and As–O nearest across (its joined cell's furthest atom, of O, moved 1.36 Å; less sure, for states deep in a bare slab's gap and a rearranged joined cell)", "in the same DFT with CaPtO₃ ending in Ca, O₂ at 1.2 Å, O at 1.6 Å, Pt₂ at 2.5 Å (the cut goes through a plane of Ca₂, and leaves it partly filled, with Ca), which ranks 0.14 J/m² behind: valence offset −3.98 eV, conduction offset −1.09 eV, dipole +1.35 eV and work of separation 0.68 J/m², with a bare ionisation energy of 3.69 eV for CaPtO₃ and O–Ca nearest across (its joined cell's furthest atom, of Ca, moved 0.55 Å; less sure, for a field in a slab, next to no gap in the joined cell and states deep in a bare slab's gap)"], "bonding": "shortest distance across 2.54 Å (O–Ca, the film's atom first); contacts within 1.17 times their covalent radii and 0.7 Å of both atoms' shortest: O–Ca 8.7 per nm² at 2.54–2.67 Å", "structure": {"cell_A": [[6.284, 0.0, 0.0], [0.0, 7.357, 0.0], [0.0, 0.0, 60.48]], "symbols": "Ca O O O Pt Pt O O O Ca Ca O O O Pt Pt O O O Ca Ca O O O Pt Pt O O O Ca Ca O O O Pt Pt O O O Ca Ca O O O Pt Pt O O O Ca Ca O O O Pt Pt O O O Ca Ca O O O Pt Pt O O O Ca Ca O O O Pt Pt O O O Ca Ca O O O Pt Pt O O O Ca Ca O O O Pt Pt O O O Ca O O Tb Tb As As O O O O O O O O Tb Tb As As O O O O O O O O Tb Tb As As O O O O O O O O Tb Tb As As O O O O O O O O Tb Tb As As O O O O O O O O Tb Tb As As O O O O O O", "substrate_atoms": 100, "positions_from_the_learned_potential_A": [[1.56, 1.84, 7.46], [1.57, 7.08, 8.29], [1.57, 3.95, 8.29], [6.28, 1.84, 8.85], [0.0, 3.73, 9.57], [0.0, 7.31, 9.57], [0.0, 5.52, 10.37], [1.57, 0.29, 10.85], [1.57, 3.39, 10.85], [3.14, 1.84, 12.01], [1.57, 5.52, 12.05], [0.0, 7.01, 13.23], [0.0, 4.03, 13.23], [1.57, 1.84, 13.68], [1.57, 3.68, 14.5], [1.57, 0.0, 14.5], [1.57, 5.52, 15.31], [0.0, 0.35, 15.77], [0.0, 3.33, 15.77], [1.57, 1.84, 16.95], [0.0, 5.52, 16.97], [1.57, 7.01, 18.15], [1.57, 4.03, 18.15], [0.0, 1.84, 18.6], [0.0, 3.68, 19.42], [0.0, 0.0, 19.42], [0.0, 5.52, 20.24], [1.57, 0.35, 20.69], [1.57, 3.33, 20.69], [3.14, 1.84, 21.87], [1.57, 5.52, 21.9], [0.0, 7.01, 23.08], [0.0, 4.03, 23.08], [1.57, 1.84, 23.53], [1.57, 3.68, 24.35], [1.57, 0.0, 24.35], [1.57, 5.52, 25.16], [3.14, 0.35, 25.62], [3.14, 3.33, 25.62], [1.57, 1.84, 26.81], [0.0, 5.52, 26.86], [1.55, 7.06, 27.98], [1.58, 3.98, 27.98], [3.14, 1.84, 28.47], [0.01, 3.63, 29.27], [6.27, 0.05, 29.27], [6.28, 5.52, 29.94], [1.57, 0.3, 30.54], [1.61, 3.4, 30.54], [1.5, 5.56, 31.42], [4.71, 1.84, 7.46], [4.71, 7.08, 8.29], [4.72, 3.95, 8.29], [3.14, 1.84, 8.85], [3.14, 3.73, 9.57], [3.14, 7.31, 9.57], [3.14, 5.52, 10.37], [4.71, 0.29, 10.85], [4.71, 3.39, 10.85], [6.28, 1.84, 12.01], [4.71, 5.52, 12.05], [3.14, 7.01, 13.23], [3.14, 4.03, 13.23], [4.71, 1.84, 13.68], [4.71, 3.68, 14.5], [4.71, 0.0, 14.5], [4.71, 5.52, 15.31], [3.14, 0.35, 15.77], [3.14, 3.33, 15.77], [4.71, 1.84, 16.95], [3.14, 5.52, 16.97], [4.71, 7.01, 18.15], [4.71, 4.03, 18.15], [3.14, 1.84, 18.6], [3.14, 3.68, 19.42], [3.14, 0.0, 19.42], [3.14, 5.52, 20.24], [4.71, 0.35, 20.69], [4.71, 3.33, 20.69], [6.28, 1.84, 21.87], [4.71, 5.52, 21.9], [3.14, 7.01, 23.08], [3.14, 4.03, 23.08], [4.71, 1.84, 23.53], [4.71, 3.68, 24.35], [4.71, 0.0, 24.35], [4.71, 5.52, 25.16], [0.0, 0.35, 25.62], [0.0, 3.33, 25.62], [4.71, 1.84, 26.81], [3.14, 5.52, 26.85], [4.71, 7.05, 27.98], [4.73, 3.98, 27.98], [6.28, 1.84, 28.48], [3.15, 3.65, 29.27], [3.13, 0.04, 29.27], [3.14, 5.52, 30.03], [4.67, 0.28, 30.54], [4.71, 3.38, 30.53], [4.78, 5.48, 31.42], [2.74, 3.7, 53.02], [3.5, 0.02, 53.02], [5.38, 0.02, 51.71], [0.85, 3.7, 51.7], [3.93, 3.7, 51.85], [2.31, 0.02, 51.85], [5.06, 4.98, 51.86], [1.17, 6.09, 51.86], [5.06, 2.42, 51.86], [1.17, 1.3, 51.86], [3.35, 0.02, 50.48], [2.88, 3.7, 50.48], [5.93, 0.02, 49.53], [0.3, 3.7, 49.53], [2.34, 3.7, 48.27], [3.89, 0.02, 48.27], [0.78, 0.02, 48.26], [5.46, 3.7, 48.26], [1.85, 1.33, 48.26], [4.39, 2.39, 48.26], [1.85, 6.07, 48.25], [4.39, 5.01, 48.25], [0.3, 3.7, 47.0], [5.94, 0.02, 47.0], [2.8, 3.7, 46.03], [3.44, 0.02, 46.03], [5.47, 0.02, 44.75], [0.77, 3.7, 44.75], [3.92, 3.7, 44.75], [2.32, 0.02, 44.75], [5.02, 4.99, 44.75], [1.22, 6.09, 44.75], [5.02, 2.41, 44.75], [1.22, 1.31, 44.75], [3.44, 0.02, 43.47], [2.8, 3.7, 43.47], [5.94, 0.02, 42.5], [0.3, 3.7, 42.5], [2.33, 3.7, 41.22], [3.91, 0.02, 41.22], [0.78, 0.02, 41.22], [5.46, 3.7, 41.22], [1.87, 1.31, 41.22], [4.36, 2.41, 41.22], [1.88, 6.09, 41.22], [4.36, 4.99, 41.22], [0.3, 3.7, 39.94], [5.94, 0.02, 39.94], [2.8, 3.7, 38.97], [3.44, 0.02, 38.97], [5.48, 0.02, 37.76], [0.76, 3.7, 37.77], [3.93, 3.69, 37.72], [2.31, 0.02, 37.72], [4.99, 5.01, 37.68], [1.24, 6.07, 37.68], [5.0, 2.38, 37.69], [1.24, 1.33, 37.69], [3.42, 0.02, 36.42], [2.81, 3.7, 36.42], [6.02, 0.01, 35.48], [0.21, 3.7, 35.48], [2.25, 3.6, 34.31], [3.99, 0.11, 34.3], [0.8, 7.35, 34.14], [5.44, 3.72, 34.14], [1.87, 1.32, 34.14], [4.37, 2.39, 34.14], [1.98, 6.1, 33.96], [4.26, 4.96, 33.97], [0.32, 3.91, 32.95], [5.91, 7.15, 32.95]], "relaxed_positions_A": [[1.56, 1.84, 7.46], [1.57, 7.08, 8.29], [1.57, 3.95, 8.29], [6.28, 1.84, 8.85], [0.0, 3.73, 9.57], [0.0, 7.31, 9.57], [0.0, 5.52, 10.37], [1.57, 0.29, 10.85], [1.57, 3.39, 10.85], [3.14, 1.84, 12.01], [1.57, 5.52, 12.05], [0.0, 7.01, 13.23], [0.0, 4.03, 13.23], [1.57, 1.84, 13.68], [1.57, 3.68, 14.5], [1.57, 0.0, 14.5], [1.57, 5.52, 15.31], [0.0, 0.35, 15.77], [0.0, 3.33, 15.77], [1.57, 1.84, 16.95], [0.0, 5.52, 16.97], [1.57, 7.01, 18.15], [1.57, 4.03, 18.15], [0.0, 1.84, 18.6], [0.0, 3.68, 19.42], [0.0, 0.0, 19.42], [0.0, 5.52, 20.24], [1.57, 0.35, 20.69], [1.57, 3.33, 20.69], [3.14, 1.84, 21.87], [1.57, 5.52, 21.9], [0.0, 7.01, 23.08], [0.0, 4.03, 23.08], [1.57, 1.84, 23.53], [1.57, 3.68, 24.35], [1.57, 0.0, 24.35], [1.57, 5.52, 25.16], [3.14, 0.35, 25.62], [3.14, 3.33, 25.62], [1.57, 1.84, 26.78], [-0.0, 5.52, 26.83], [1.54, 7.06, 27.98], [1.57, 3.99, 27.99], [3.14, 1.84, 28.44], [0.01, 3.63, 29.27], [6.27, 0.05, 29.27], [6.28, 5.52, 29.94], [1.58, 0.32, 30.52], [1.62, 3.4, 30.54], [1.51, 5.58, 31.39], [4.71, 1.84, 7.46], [4.71, 7.08, 8.29], [4.72, 3.95, 8.29], [3.14, 1.84, 8.85], [3.14, 3.73, 9.57], [3.14, 7.31, 9.57], [3.14, 5.52, 10.37], [4.71, 0.29, 10.85], [4.71, 3.39, 10.85], [6.28, 1.84, 12.01], [4.71, 5.52, 12.05], [3.14, 7.01, 13.23], [3.14, 4.03, 13.23], [4.71, 1.84, 13.68], [4.71, 3.68, 14.5], [4.71, 0.0, 14.5], [4.71, 5.52, 15.31], [3.14, 0.35, 15.77], [3.14, 3.33, 15.77], [4.71, 1.84, 16.95], [3.14, 5.52, 16.97], [4.71, 7.01, 18.15], [4.71, 4.03, 18.15], [3.14, 1.84, 18.6], [3.14, 3.68, 19.42], [3.14, 0.0, 19.42], [3.14, 5.52, 20.24], [4.71, 0.35, 20.69], [4.71, 3.33, 20.69], [6.28, 1.84, 21.87], [4.71, 5.52, 21.9], [3.14, 7.01, 23.08], [3.14, 4.03, 23.08], [4.71, 1.84, 23.53], [4.71, 3.68, 24.35], [4.71, 0.0, 24.35], [4.71, 5.52, 25.16], [0.0, 0.35, 25.62], [0.0, 3.33, 25.62], [4.71, 1.84, 26.78], [3.14, 5.52, 26.83], [4.71, 7.05, 27.99], [4.74, 3.98, 27.98], [6.28, 1.84, 28.46], [3.15, 3.64, 29.26], [3.13, 0.04, 29.26], [3.14, 5.52, 30.01], [4.66, 0.28, 30.53], [4.7, 3.36, 30.52], [4.77, 5.46, 31.39], [2.74, 3.69, 52.99], [3.5, 0.02, 52.99], [5.39, 0.01, 51.68], [0.86, 3.69, 51.67], [3.93, 3.69, 51.82], [2.31, 0.01, 51.82], [5.07, 4.98, 51.83], [1.18, 6.09, 51.83], [5.07, 2.41, 51.83], [1.18, 1.3, 51.83], [3.36, 0.01, 50.45], [2.89, 3.69, 50.45], [5.94, 0.01, 49.5], [0.31, 3.7, 49.5], [2.35, 3.7, 48.24], [3.9, 0.02, 48.24], [0.78, 0.02, 48.23], [5.46, 3.69, 48.23], [1.85, 1.32, 48.23], [4.39, 2.38, 48.22], [1.85, 6.06, 48.22], [4.39, 5.0, 48.22], [0.3, 3.69, 46.96], [5.95, 0.02, 46.96], [2.8, 3.69, 46.0], [3.44, 0.02, 46.0], [5.48, 0.02, 44.72], [0.77, 3.69, 44.72], [3.92, 3.69, 44.72], [2.32, 0.02, 44.72], [5.02, 4.99, 44.72], [1.22, 6.08, 44.72], [5.02, 2.4, 44.72], [1.22, 1.31, 44.72], [3.44, 0.01, 43.44], [2.8, 3.69, 43.44], [5.95, 0.01, 42.47], [0.3, 3.69, 42.47], [2.33, 3.69, 41.19], [3.91, 0.02, 41.19], [0.78, 0.02, 41.19], [5.46, 3.69, 41.19], [1.88, 1.31, 41.19], [4.37, 2.4, 41.19], [1.88, 6.08, 41.19], [4.37, 4.98, 41.19], [0.3, 3.69, 39.91], [5.95, 0.02, 39.91], [2.8, 3.69, 38.94], [3.44, 0.02, 38.94], [5.48, 0.02, 37.68], [0.76, 3.69, 37.68], [3.93, 3.69, 37.67], [2.32, 0.02, 37.67], [5.0, 5.0, 37.67], [1.25, 6.06, 37.67], [5.0, 2.38, 37.67], [1.25, 1.33, 37.67], [3.45, 0.01, 36.38], [2.8, 3.69, 36.38], [6.02, 0.01, 35.45], [0.23, 3.69, 35.45], [2.26, 3.6, 34.19], [3.99, 0.1, 34.19], [0.8, 7.34, 34.1], [5.45, 3.72, 34.1], [1.88, 1.32, 34.11], [4.37, 2.38, 34.11], [1.99, 6.1, 33.96], [4.26, 4.96, 33.96], [0.32, 3.92, 32.91], [5.93, 7.14, 32.91]], "largest_force_eV_per_A": 0.035}, "notes_on_the_results": {"warnings": ["Alone, the slab of CaPtO₃ has states deep in its gap, as a face that isn't fully reconstructed does. Its bare levels, the dipole and the work may therefore be far from a real surface's, and so may the line-up where the crystals hardly bond.", "In the slab of TbAsO₄, the elements' potentials have shifted from the bulk's by amounts that differ by 0.26 eV, and their mean places its edges."]}, "run_times": ["structure search with the learned potential PET-MAD and D3 (172 atoms): 640 s on 16 vCPUs (AMD EPYC).", "r²SCAN+rVV10 potentials and edges of a bulk crystal in our DFT code, 2 runs (10 to 12 atoms): 5 to 10 s each on 16 vCPUs (AMD EPYC).", "HSE06 band edges of a bulk crystal in our DFT code (10 atoms): 6 s on 16 vCPUs (AMD EPYC).", "HSE06 band edges of a bulk crystal in our DFT code (12 atoms): 72 s on 16 vCPUs (AMD EPYC).", "r²SCAN+rVV10 relaxation of a slab in our DFT code, 7 runs (72 to 172 atoms): 66 to 1,590 s each on 16 vCPUs (AMD EPYC, Intel Xeon).", "r²SCAN+rVV10 single point of a slab in our DFT code, 7 runs (72 to 172 atoms): 57 to 631 s each on 16 vCPUs (Intel Xeon)."]}